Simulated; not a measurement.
{"title": "Diffusion of He through Ni₂Si, as an interstitial", "series": ["He in silicides, between the sites", "Light impurities in Ni₂Si, between the sites"], "method": "Plane-wave PAW DFT in VASP 6.6.1, in a neutral periodic cell of the ideal crystal, of fixed size, with no spin–orbit coupling. The supercells have no spin, though PBEsol tested the guest's main structures for a moment. The learned potentials PET-MAD-S 1.6 and PET-OMAD-S 1.0 proposed structures and shaped the optimiser's steps, and give none of the values. r²SCAN relaxed them with quicker settings: a coarse 2×2×2 k-mesh, a smearing of 0.2 eV, a cutoff of 400 eV, and softer PAW datasets, some with fewer semicore shells. Those also gave the guest's force constants, by central differences with the host held still. Its final energies are single points at 500 eV, with the recommended or harder datasets, on a 6×6×5 mesh in the coarse mesh's density (Harris's energy), extrapolated from a smearing of 0.1 eV to none. For those each structure was given any symmetry that it had within 0.1 Å, and stretched to those datasets' lattice, which was relaxed at 800 eV. r²SCAN+rVV10, PBEsol and RPBE gave single points at those structures on the coarse mesh, stretched to each one's own lattice (for r²SCAN+rVV10 only to first order, by the pressure), and take r²SCAN's correction for the mesh and its force constants. Each relaxed its own gases and elements.", "search": "Between them the potentials found 33 forms and tried 160 paths. r²SCAN's runs on those that could matter numbered 123 for single points, 3 for relaxations and 17 for searches for saddles. Each new saddle that converged was followed down to its ends. Twenty random cases were searched again, harder and from another seed but with the same potentials. They gave no path that was over 0.02 eV (1%) lower. The guest may push out a host atom that stays near, but the crystal has no other defect. In a real film, grain boundaries are often much faster than the lattice.", "definitions": "A migration barrier is the highest saddle of the lowest path found on which the guest can travel without end in those directions, over its lowest form. Directions are on the conventional cell's three axes. The diffusivity is a lone interstitial's, from harmonic transition-state theory for each hop found, summed over the crystal's network of them. It counts only the guest's own vibrations, and leaves out the host's, tunnelling, recrossing, expansion, melting and changes of phase. The theory fails where a barrier is under a few kT, and an error of 0.1 eV is 0.75 decades at 400 °C. The activation energy and D₀ are those of the tangent to ln D against 1/kT. The permeability is the interstitials' steady flux times a film's thickness, with 1 bar of each named gas on one side and no guest on the other. It assumes a dilute solution, surfaces in equilibrium with the gases, and that no compound of the guest forms, so under a reactive gas it's only a coefficient, to be scaled down to the guest's real activity. A relaxation volume is the defect's swelling of the crystal at a fixed shape: the rise in the cell's pressure times its volume, over the bulk modulus for an even scaling of the perfect crystal. A free crystal's can differ much where the crystal is anisotropic or its atoms shift under pressure, and a small one even in sign. The strain energy is roughly what the even swelling would release, and hasn't been taken off.", "known_errors": "We found no sound measurement for this sort of guest and host, so these values are unchecked. In tests, a still finer mesh moved barriers by up to 0.04 eV (3%) in eight cases, harder datasets at 600 eV by up to 0.01 eV (1%) in six, and a self-consistent density by as much in five. The fine mesh's own correction can be 0.2 eV (about 10%), so the path that the coarse one chose may not be quite the lowest. The cell's size wasn't tested. Relaxation volumes come from the coarse mesh, and were up to 12% off for five interstitials, and probably about 20% for copper's vacancy, though one doubtful test gave 50%. A hop that seemed to lie well under the highest had only one single point, which can miss its top.", "doubts": ["Some of these results are doubtful; see the notes after them."], "host": {"name": "Ni₂Si", "structure": "Co₂Si type", "space_group": "Pnma (62)", "r²SCAN lattice constants, Å": [4.942, 3.697, 7.008], "r²SCAN bulk modulus, under a uniform stretch with no relaxation, GPa": 226, "supercell": "96 sites, about 10 Å or more from their images", "formation energy, eV per atom": {"r²SCAN": -0.54, "r²SCAN+rVV10": -0.55, "PBEsol": -0.63, "RPBE": -0.52}, "r²SCAN mean Bader charges, e": {"Ni": -0.29, "Si": 0.57}}, "traps": "In r²SCAN, the Ni vacancy binds this guest by 2.94 eV. In r²SCAN, the Si vacancy binds this guest by 2.68 eV. With vacancies in equilibrium, r²SCAN has at most about 10^-13 of the guests as interstitials at 400 °C. So a measured diffusivity would be that much lower, unless the guest moves faster with vacancies, which wasn't calculated. Such traps lower the effective diffusivity, but not the steady permeation by interstitials.", "values": {"migration barrier along [0 1 0], eV": {"static": {"r²SCAN": 0.39, "r²SCAN+rVV10": 0.38, "PBEsol": 0.31, "RPBE": 0.37}, "with zero-point energies": {"r²SCAN": 0.34, "r²SCAN+rVV10": 0.33, "PBEsol": 0.26, "RPBE": 0.32}}, "migration barrier in all three dimensions, eV": {"static": {"r²SCAN": 0.68, "r²SCAN+rVV10": 0.67, "PBEsol": 0.58, "RPBE": 0.68}, "with zero-point energies": {"r²SCAN": 0.62, "r²SCAN+rVV10": 0.62, "PBEsol": 0.53, "RPBE": 0.63}}, "agreement": "r²SCAN, r²SCAN+rVV10, PBEsol and RPBE put the lowest static barrier from 0.31 to 0.39 eV, a spread of 21% of r²SCAN's value.", "diffusivity in the fastest direction": {"direction, in r²SCAN at 400 °C": "along [0 1 0]", "log₁₀ D, with D in m²/s": {"100 °C": {"r²SCAN": -11.1, "r²SCAN+rVV10": -11.0, "PBEsol": -10.0, "RPBE": -10.8}, "400 °C": {"r²SCAN": -8.8, "r²SCAN+rVV10": -8.7, "PBEsol": -8.1, "RPBE": -8.6}, "800 °C": {"r²SCAN": -7.7, "r²SCAN+rVV10": -7.6, "PBEsol": -7.2, "RPBE": -7.6}}, "activation energy at 400 °C, eV": {"r²SCAN": 0.39, "r²SCAN+rVV10": 0.38, "PBEsol": 0.32, "RPBE": 0.37}, "log₁₀ D₀ at 400 °C, with D₀ in m²/s": {"r²SCAN": -5.9, "r²SCAN+rVV10": -5.9, "PBEsol": -5.8, "RPBE": -5.8}}, "diffusivity in the slowest direction": {"direction, in r²SCAN at 400 °C": "along [1 0 0]", "log₁₀ D, with D in m²/s": {"100 °C": {"r²SCAN": -14.5, "r²SCAN+rVV10": -14.4, "PBEsol": -13.2, "RPBE": -14.5}, "400 °C": {"r²SCAN": -10.8, "r²SCAN+rVV10": -10.7, "PBEsol": -10.0, "RPBE": -10.7}, "800 °C": {"r²SCAN": -9.3, "r²SCAN+rVV10": -9.2, "PBEsol": -8.7, "RPBE": -9.1}}, "activation energy at 400 °C, eV": {"r²SCAN": 0.58, "r²SCAN+rVV10": 0.58, "PBEsol": 0.49, "RPBE": 0.6}, "log₁₀ D₀ at 400 °C, with D₀ in m²/s": {"r²SCAN": -6.5, "r²SCAN+rVV10": -6.4, "PBEsol": -6.3, "RPBE": -6.2}}, "log₁₀ of the permeability in the fastest direction, in atoms m⁻¹ s⁻¹": {"under He": {"100 °C": {"r²SCAN": -54.4, "r²SCAN+rVV10": -55.0, "PBEsol": -52.5, "RPBE": -51.6}, "400 °C": {"r²SCAN": -23.0, "r²SCAN+rVV10": -23.3, "PBEsol": -21.9, "RPBE": -21.5}, "800 °C": {"r²SCAN": -8.4, "r²SCAN+rVV10": -8.6, "PBEsol": -7.6, "RPBE": -7.4}}}}, "the lowest form, in r²SCAN": {"form": "The guest lies 0.73 Å from the nearest site, which is one of Ni. Site with no atom of its own within 0.7 Å: Ni (0.7 Å from the guest). An atom of Ni (1.6 Å from the guest) lies off the sites, or shares one.", "guest's nearest atoms' distances, Å": {"Ni": [1.59, 2.04]}, "guest's Bader charge, e": -0.1, "guest's Bader volume, Å³": 3.6, "quanta of the guest's vibrations, meV": [67, 70, 111], "relaxation volume, Å³": 10.6, "strain energy of the fixed cell, eV": 0.08, "atoms around the guest (x y z from it, Å)": "Ni 0.06 0.00 1.59; Ni 0.85 0.00 -1.85; Ni -0.97 1.92 -0.95; Ni -0.97 -1.92 -0.95; Ni -2.40 0.00 0.13; Si 1.38 1.89 -0.57; Si 1.38 -1.89 -0.57; Ni 2.58 0.00 0.10; Si -1.50 0.00 -2.12; Si -1.26 1.83 1.37; Si -1.26 -1.83 1.37; Ni 1.64 1.84 1.75; Ni 1.64 -1.84 1.75; Ni -2.03 0.00 2.67"}, "the highest saddle for travel along [0 1 0], in r²SCAN": {"on a hop in which": "the guest moves 1.25 Å", "form": "The guest lies 1.37 Å from the nearest site, which is one of Ni.", "guest's nearest atoms' distances, Å": {"Ni": [1.75, 1.93, 1.95], "Si": [2.07]}, "guest's Bader charge, e": -0.12, "guest's Bader volume, Å³": 3.7, "quanta of the guest's vibrations across the path, meV": [66, 78], "relaxation volume, Å³": 9.7, "strain energy of the fixed cell, eV": 0.06, "atoms around the guest (x y z from it, Å)": "Ni -1.30 1.07 -0.48; Ni 0.14 -1.18 1.52; Ni 0.95 -1.00 -1.38; Si 1.79 1.02 -0.13; Si -1.12 0.88 1.91; Si -1.52 -0.93 -1.70; Ni -2.35 -0.93 0.62; Ni 1.52 0.87 2.18; Ni 2.60 -0.96 0.59; Ni -0.91 -2.74 -0.45; Ni 0.12 2.70 1.19; Ni -0.31 0.89 -2.87; Ni 0.73 2.71 -1.25; Si 1.34 -2.79 -0.01; Ni 2.20 0.92 -2.38"}, "the highest saddle for travel in all three dimensions, in r²SCAN": {"on a hop in which": "the guest moves 2.36 Å", "form": "The guest lies 1.37 Å from the nearest site, which is one of Ni.", "guest's nearest atoms' distances, Å": {"Ni": [1.67, 1.79, 1.95], "Si": [2.12]}, "guest's Bader charge, e": -0.12, "guest's Bader volume, Å³": 3.5, "quanta of the guest's vibrations across the path, meV": [65, 78], "relaxation volume, Å³": 10.4, "strain energy of the fixed cell, eV": 0.07, "atoms around the guest (x y z from it, Å)": "Ni 0.18 1.26 -1.07; Ni -1.45 -1.04 0.14; Ni 1.36 -1.01 0.97; Si 0.10 1.20 1.75; Si -0.39 -0.81 -2.20; Ni 1.86 -0.79 -1.69; Si 2.45 1.06 -0.49; Si -2.50 1.03 -0.51; Ni 0.18 -2.62 -0.88; Ni -0.60 -0.78 2.61; Ni -2.21 1.04 1.75; Si -0.14 -2.67 1.39; Ni -1.23 2.88 0.17; Ni 1.21 2.89 0.76; Ni 2.57 1.02 1.82; Ni -1.68 1.03 -2.75"}, "path": {"about": "These hops can be repeated without end, with any steps between forms that differ by under 0.35 Å, which are taken to have no barrier and aren't listed. Energies here are r²SCAN's with the quicker settings, which can be 0.1 eV or more off, over form A, which is the lowest. A form with no energy wasn't fully relaxed in DFT, and its shape may be a learned potential's.", "forms": {"A": {"energy, eV": 0.0, "form": "The guest lies 0.73 Å from the nearest site, which is one of Ni. Site with no atom of its own within 0.7 Å: Ni (0.7 Å from the guest). An atom of Ni (1.6 Å from the guest) lies off the sites, or shares one.", "guest's nearest atoms' distances, Å": {"Ni": [1.59, 2.04]}}, "B": {"energy, eV": null, "form": "The guest lies 1.24 Å from the nearest site, which is one of Ni.", "guest's nearest atoms' distances, Å": {"Ni": [1.7, 1.99, 2.04], "Si": [2.0]}}, "C": {"energy, eV": null, "form": "The guest lies 0.88 Å from the nearest site, which is one of Ni. Site with no atom of its own within 0.7 Å: Ni (0.9 Å from the guest). An atom of Ni (1.6 Å from the guest) lies off the sites, or shares one.", "guest's nearest atoms' distances, Å": {"Ni": [1.61], "Si": [1.97]}}}, "hops": [{"from": "A", "to": "B", "in which": "the guest moves 1.25 Å", "top, eV": 0.36}, {"from": "B", "to": "C", "in which": "the guest moves 0.86 Å", "top, eV": 0.36}, {"from": "C", "to": "B", "in which": "the guest moves 0.86 Å", "top, eV": 0.36}, {"from": "B", "to": "A", "in which": "the guest moves 1.25 Å", "top, eV": 0.36}]}, "notes_on_the_results": {"doubts": ["A hop for a further direction lies only a little under the highest by a single point, and its saddle wasn't converged, so that barrier might be higher."]}, "run_times": ["a perfect crystal, relaxed in r²SCAN in VASP, 4 runs (1 to 12 atoms): 64 to 1,853 s each on 32 vCPUs (AMD EPYC, Intel Xeon).", "a perfect crystal, relaxed in PBEsol in VASP, 3 runs (1 to 12 atoms): 35 to 659 s each on 32 vCPUs (AMD EPYC, Intel Xeon).", "a perfect crystal, relaxed in RPBE in VASP, 3 runs (1 to 12 atoms): 33 to 1,436 s each on 32 vCPUs (AMD EPYC, Intel Xeon).", "a perfect crystal, relaxed in r²SCAN+rVV10 in VASP, 3 runs (1 to 12 atoms): 77 to 718 s each on 32 vCPUs (AMD EPYC, Intel Xeon).", "a reference gas, relaxed in r²SCAN in VASP, with its vibrations (1 atoms): 48 s on 16 vCPUs (AMD EPYC).", "a reference gas, relaxed in PBEsol in VASP, with its vibrations (1 atoms): 33 s on 16 vCPUs (AMD EPYC).", "a reference gas, relaxed in RPBE in VASP, with its vibrations (1 atoms): 43 s on 16 vCPUs (AMD EPYC).", "a reference gas, relaxed in r²SCAN+rVV10 in VASP, with its vibrations (1 atoms): 65 s on 16 vCPUs (AMD EPYC).", "single points in r²SCAN and r²SCAN+rVV10 in VASP, with Bader charges by critic2, and r²SCAN's levels on the fine mesh, 6 runs (96 to 97 atoms): 3,126 to 5,039 s each on 32 vCPUs (AMD EPYC, Intel Xeon).", "a PBEsol single point in VASP, on the coarse mesh, 6 runs (96 to 97 atoms): 372 to 1,389 s each on 16 vCPUs (AMD EPYC, Intel Xeon).", "a RPBE single point in VASP, on the coarse mesh, 6 runs (96 to 97 atoms): 508 to 755 s each on 16 vCPUs (AMD EPYC, Intel Xeon).", "a search for forms and paths with the learned potential PET-MAD-S 1.6, which only proposes structures (97 atoms): 1,787 s on 8 vCPUs (AMD EPYC).", "a search for forms and paths with the learned potential PET-OMAD-S 1.0, which only proposes structures (97 atoms): 603 s on 8 vCPUs (Intel Xeon).", "the choice of the next runs, with any further paths from the learned potential PET-MAD-S 1.6, 20 runs: 2 to 705 s each on 4 vCPUs (AMD EPYC, Intel Xeon).", "a r²SCAN single point in VASP, to screen a proposed structure, 123 runs (97 atoms): 403 to 1,308 s each on 16 vCPUs (AMD EPYC, Intel Xeon).", "a r²SCAN relaxation in VASP, with the guest's force constants, 3 runs (97 atoms): 1,324 to 3,115 s each on 32 vCPUs (AMD EPYC, Intel Xeon).", "a r²SCAN search for a saddle in VASP, with the guest's force constants and a descent to its ends, 12 runs (97 atoms): 1,291 to 9,223 s each on 32 vCPUs (AMD EPYC, Intel Xeon).", "a r²SCAN search for a saddle in VASP, from an elastic band, with the guest's force constants and a descent to its ends, 5 runs (97 atoms): 4,848 to 18,111 s each on 32 vCPUs (AMD EPYC).", "PBEsol single points in VASP, with and without spin, 2 runs (97 atoms): 1,349 to 1,485 s each on 16 vCPUs (Intel Xeon)."]}